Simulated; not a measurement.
{"formula": "RaMg3Pb2", "space_group": "C2/m", "property": "orbital make-up of the electronic states", "method": {"name": "r²SCAN, with Löwdin's projections of the states", "program": "our DFT code", "known_error": "In our tests on 61 crystals, our DFT code and VASP agreed within 0.05 eV on a centre and 1 point on a share nine times in ten, but another choice of orbitals often changes a share by 10 to 60% of itself, and typically moves a centre by 0.1 eV, or by 0.3 for an early metal's d and 0.7 for a metal's p."}, "notes": ["Our DFT code projects the states on free atoms' orbitals, made orthogonal by Löwdin's method, and our own script averages over energy, so counts and shares are approximate.", "A shell's centre is the mean energy of the middle 80% of its filled states, over all its element's atoms, and its marks are the means around their 10% and 90% points. Its count includes its share of the bonds, so a formally empty shell has one too.", "Energies are from the Fermi level, and states are counted down to −17 eV. A shell may have gaps between its marks, so its centre is a mean and needn't be a level. Weight in a distant band can pull a mark far out, and the centre too.", "Densities of states are of both spins, and are converged to about 5%, except beside narrow peaks and in dips. Those at the Fermi level are averaged over about 0.1 eV, so beside a steep edge they take in its tail.", "The empty d shell of Ra is projected on for the shares, and not for the counts.", "The d shell of Ra is wide enough to take in part of the neighbours' states, so its weight at the Fermi level can be too high.", "These states are calculated without spin–orbit coupling, which would split Pb 6p.", "The remaining notes are on the crystal's structure and ground state.", "Nearly all the compounds of Ra from which the hull is built are copies of like elements' compounds, so a missing competing phase is likelier than usual."], "caution": "Some of these results are doubtful; see the notes after them.", "values": {"filled_shells": {"Pb 6s": {"electrons_per_atom": 1.8, "centre_eV": -8.85, "lower_mark_eV": -9.5, "upper_mark_eV": -5.6}, "Pb 6p": {"electrons_per_atom": 4.2, "centre_eV": -2.09, "lower_mark_eV": -4.2, "upper_mark_eV": -0.7}}, "states_at_the_fermi_level_per_eV_per_atom": 0.25, "mean_states_per_eV_per_atom_in_ranges_from_the_fermi_level": {"−1.5 to 0 eV": 0.43, "−0.3 to 0 eV": 0.2, "0 to 0.3 eV": 0.31, "0 to 1.5 eV": 0.41}, "shares_at_the_fermi_level_percent": {"Pb 6p": 42, "Ra 6d": 15, "Pb 6s": 3, "the rest": 40}, "states_at_the_fermi_level_per_eV_per_atom_of_its_element": {"Ra 6d": 0.22, "Pb 6s": 0.026, "Pb 6p": 0.32}}, "structure": {"cell": {"a": 18.503, "b": 4.821, "c": 9.24, "beta": 115.01}, "sites": [["Ra", "4i", 0.1417, 0, 0.0536], ["Mg", "4i", 0.0489, 0, 0.3886], ["Mg", "4i", 0.3149, 0, 0.5455], ["Mg", "4i", 0.4122, 0, 0.3535], ["Pb", "4i", 0.1993, 0, 0.6944], ["Pb", "4i", 0.4818, 0, 0.8064]], "relaxed_in": "r²SCAN", "starting_structure": "a guess, made by putting other elements into another crystal's structure, with its cell estimated from like compounds, by learned potentials and a fit to DFT's volumes"}, "ground_state": {"method": "r²SCAN", "program": "our DFT code", "energy_above_hull_meV_per_atom": 11, "magnetic_order": "none"}, "notes_on_the_results": {"notes": ["Within 1.5 eV of the Fermi level the density of states, per eV and atom and averaged over about 0.1 eV, is highest (0.78) at the lower end of that range. Within 1.5 eV of the Fermi level it is lowest (0.18) at −0.10 eV.", "The rest of the states lies in shells that aren't named, such as most elements' outer s, or in no orbital, as between the atoms. At the Fermi level it is so large that the named shells are a poor description. Most metals' empty p shells aren't projected on, so their neighbours' counts and shares take in part of that weight.", "The remaining notes are on the crystal's structure and ground state.", "Spin–orbit coupling takes the ground state's density of states at the Fermi level from 0.25 to 0.34 per eV per atom."]}, "run_times": {"this_property": ["Our DFT code, r²SCAN single point with density of states, 2 runs (12 atoms, 320 k-points, 1,568-point k-mesh for the density of states): 2.0 to 2.6 min each on 16 vCPUs (Intel Xeon).", "Of these, the runs added for the analysis of the shells (methods run: r²SCAN) used 42 vCPU-minutes.", "Of these, the runs added for the analysis of the Fermi level (methods run: r²SCAN) used 32 vCPU-minutes.", "A calculation may also rest on runs that weren't added for it."]}}